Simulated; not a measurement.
{"material": "Fd-3m LiGa(100) on F-43m YPtSb(100)", "family": "metals on semiconductors and insulators", "design": {"substrate": "YPtSb", "film": "LiGa", "fit": 1}, "method": "One abrupt interface between two stoichiometric slabs in vacuum, at 0 K, with the film strained to the substrate. Indices are on the axes of each space group's standard setting. Each crystal was relaxed beforehand in r²SCAN+rVV10 in VASP. The learned potential PET-MAD ranked its faces and endings, and with D3 chose the arrangement, and but for magnetic metals and some other magnets set the film's thinning and inner displacements and each slab's far face, which DFT holds as they are. r²SCAN+rVV10 in our DFT code (PAW, 480 eV, dipole correction) relaxed up to 6 Å on each side of the interface, and the same atoms of each slab alone, for up to three pairs of endings. The values are those of the pair with the highest work of separation less the cost of its two cuts, which is the potential's less what the bare slabs gain in DFT. Band edges are those of the unstrained bulk crystals in HSE06, plus any spin–orbit shift from r²SCAN in VASP, lined up by the atoms' potentials in each slab's middle, and followed to the interface along any field there.", "check_against_measurements": {"summary": "The barriers were compared with published measurements on 249 pairs, whatever face was measured and with a pair's two barriers related by its measured gap, and were 0.45 eV off for electrons and 0.53 for holes (root mean square), with the largest misses on wide gaps. Their differences between two substrates under one metal beat predicting none, though for electrons only narrowly without the gaps of over 5 eV, but those between two metals on one substrate didn't: they were 0.44 eV off against 0.38, though 70% of those measured at 0.2 eV or more had the right sign. The works were compared with those of 62 pairs, mostly from liquid drops on ceramics or glass and then raised by 28% (the median by which the solid metals' calculated surface energies exceed their liquids' measured surface tensions), and were 0.76 J/m² too high on average, most of all on nitrides, SiC and diamond, and their differences were worse than predicting none (1.04 against 0.54 J/m²). The dipole is unchecked. Where two metals' barriers were calculated to differ by 0.65 eV or more, the measured difference was typically a third of that, so a ranking of metals is the calculation's, and may not hold in real contacts. The 25 electron barriers that were calculated at 0.6 eV or less, with 1.5 eV or more for holes, were 0.5 eV too low on average. About a fifth of the library was added after this comparison: most of its magnets, ordered alloys and semimetals, every crystal of over 24 atoms, and those with Pr, Nd or a noble gas. Eleven electron barriers with those metals, seven of them Cr's, were then 0.77 eV off, or 0.43 without Cr on BN, which was 2.2 eV too low. Three more were stopped unfinished.", "properties": {"electron barrier": {"bar": "missed, with an error in a change of substrate of 0.63 eV, against a bar of 0.40 and 1.31 for predicting no change", "least_change_taken_as_resolved": "0.65 eV"}, "hole barrier": {"bar": "missed, with an error in a change of substrate of 0.80 eV, against a bar of 0.40 and 1.71 for predicting no change", "least_change_taken_as_resolved": "0.8 eV"}}, "failed": {"a barrier's change between two metals on one substrate": "an error of 0.44 eV, against a bar of 0.40 and 0.38 for predicting no change", "work of separation": "an error in a change of 1.04 J/m², against a bar of 0.45 and 0.54 for predicting no change"}}, "known_limit": "Against measurements of liquid metals on crystals with a gap, this method's works of separation did worse than predicting no change. They are those of ideal, clean faces, and can be many times the measured ones, above all on diamond, SiC and nitrides. Our DFT code often warns that a k-mesh, which is shifted off Γ, lacks the crystal's symmetry. For 107 bulk crystals with that warning, the HSE06 gaps were within 0.1 eV of VASP's. Its effect on the slabs is untested.", "warnings": ["Nothing tests how far the two crystals would react in time, or whether this interface could be grown. Other faces, endings or oxygen contents can give very different values."], "caution": "Some of these results are doubtful; see the notes after them.", "substrate": {"formula": "YPtSb", "space_group": "F-43m", "lattice_lengths_A": [6.566, 6.566, 6.566], "face": "(100)", "cells_in_the_ending": 2, "outer_planes_before_relaxing": "Pt, Y₂Sb₂ at 1.6 Å", "on_the_relaxed_bare_face": "each element's outermost atom lies at a depth of 0.0 Å for Pt, 1.0 Å for Sb and 1.1 Å for Y", "hse06_gap_eV": 0.64, "r2scan_rvv10_gap_without_spin_orbit_coupling_eV": 0.53, "spin_orbit_coupling_included": true, "bare_ionisation_energy_eV": 3.83, "bare_electron_affinity_eV": 3.19}, "film": {"formula": "LiGa", "space_group": "Fd-3m", "lattice_lengths_A": [6.139, 6.139, 6.139], "face": "(100)", "cells_in_the_ending": 1, "outer_planes_before_relaxing": "LiGa, LiGa at 1.5 Å", "on_the_relaxed_bare_face": "each element's outermost atom lies at a depth of 0.0 Å for Li and 0.5 Å for Ga", "note": "The lattice lengths are the unstrained crystal's, and the bare levels the strained film's.", "bare_work_function_eV": 3.7}, "fit": "5 cells of LiGa(100) on 4 of YPtSb(100), with [01-3] along [01-1], in 86.2 Å² and 164 atoms; the film is strained by −4.3% and −4.3% in the plane and +4.4% along its normal", "values": {"electron_barrier_eV": 0.74, "hole_barrier_eV": -0.1, "work_of_separation_J_per_m2": 1.62, "shortest_distance_across_A": 2.49, "interface_dipole_eV": -0.23}, "standard_errors": {"electron_barrier_eV": 0.2, "hole_barrier_eV": 0.2, "interface_dipole_eV": 0.2}, "definitions": {"electron_barrier_eV": "The substrate's conduction edge less the Fermi level.", "hole_barrier_eV": "The Fermi level less the substrate's valence edge.", "work_of_separation_J_per_m2": "The energy to part the interface into two relaxed slabs, with the film still strained.", "shortest_distance_across_A": "The shortest distance between an atom of the substrate and one of the film.", "interface_dipole_eV": "How far joining raises the film's levels against the substrate's, from where a common vacuum level puts them.", "standard_errors": "Rough allowances for tied endings, a field in a slab, charge in r²SCAN's bands or a semimetal's gap on the k-mesh. They aren't statistical, and leave out the method's own error."}, "search": ["the learned potential PET-MAD, with D3's dispersion, relaxed 32 placings, and has a work of separation of 1.69 J/m² for this one", "YPtSb(100) is made neutral by a partly filled outer plane, and ends, before relaxing and in 2 cells of its face, in Pt, Y₂Sb₂ at 1.6 Å", "LiGa ends, before relaxing and in one cell of its face, in LiGa, LiGa at 1.5 Å"], "other_endings": [], "bonding": "shortest distance across 2.49 Å (Ga–Pt, the film's atom first); contacts within 1.17 times their covalent radii and 0.7 Å of both atoms' shortest: Ga–Pt 5.8 per nm² at 2.49–2.98 Å, Li–Pt 5.8 per nm² at 2.52–2.85 Å, Li–Sb 2.3 per nm² at 2.84 Å, Ga–Y 4.6 per nm² at 3.10–3.40 Å, Li–Y 4.6 per nm² at 3.11–3.26 Å", "structure": {"cell_A": [[0.0, 9.285, 0.0], [-9.285, 0.0, 0.0], [0.0, 0.0, 50.4]], "symbols": "Pt Y Sb Y Sb Pt Pt Y Sb Y Sb Pt Pt Y Sb Y Sb Pt Pt Y Sb Y Sb Pt Pt Y Sb Y Sb Pt Pt Y Sb Y Sb Pt Pt Y Sb Y Sb Pt Pt Y Sb Y Sb Pt Pt Y Sb Y Sb Pt Pt Y Sb Y Sb Pt Pt Y Sb Y Sb Pt Pt Y Sb Y Sb Pt Pt Y Sb Y Sb Pt Pt Y Sb Y Sb Pt Li Ga Li Ga Li Ga Li Ga Li Ga Li Ga Li Ga Li Ga Li Ga Li Ga Li Ga Li Ga Li Ga Li Ga Li Ga Li Ga Li Ga Li Ga Li Ga Li Ga Li Ga Li Ga Li Ga Li Ga Li Ga Li Ga Li Ga Li Ga Li Ga Li Ga Li Ga Li Ga Li Ga Li Ga Li Ga Li Ga Li Ga Li Ga Li Ga Li Ga", "substrate_atoms": 84, "positions_from_the_learned_potential_A": [[-9.28, 2.33, 7.46], [-9.28, 9.17, 8.6], [-2.39, 2.33, 8.54], [-9.28, 4.76, 8.6], [-6.89, 2.32, 8.55], [-6.96, 4.65, 10.22], [-2.32, 4.65, 10.22], [-2.32, 6.97, 11.87], [-9.28, 4.65, 11.86], [-2.32, 2.32, 11.87], [-9.28, 0.0, 11.86], [-9.28, 2.32, 13.49], [-9.28, 6.96, 13.49], [-0.0, 0.0, 15.13], [-2.32, 2.32, 15.13], [0.0, 4.64, 15.13], [-6.96, 2.32, 15.13], [-6.96, 4.64, 16.77], [-2.32, 4.64, 16.77], [-6.96, 2.32, 18.41], [0.0, 4.64, 18.41], [-2.32, 2.32, 18.41], [0.0, 0.0, 18.41], [-0.0, 2.32, 20.06], [0.0, 6.96, 20.06], [-0.0, 0.0, 21.7], [-2.32, 2.32, 21.7], [0.0, 4.64, 21.7], [-2.32, 6.96, 21.7], [-6.96, 4.64, 23.34], [-2.32, 4.64, 23.34], [-6.97, 2.31, 24.96], [-9.27, 4.64, 24.97], [-6.95, 6.97, 24.96], [-9.28, 9.27, 24.98], [-9.28, 2.27, 26.61], [-9.27, 6.97, 26.6], [-0.23, 9.22, 28.34], [-2.32, 2.4, 28.15], [-9.17, 4.61, 28.23], [-6.97, 2.27, 28.26], [-2.32, 4.64, 29.73], [-4.64, 6.97, 7.46], [-4.64, 4.53, 8.6], [-7.03, 6.97, 8.54], [-4.64, 0.12, 8.6], [-2.25, 6.97, 8.55], [-2.32, 0.0, 10.22], [-6.97, 0.0, 10.22], [-6.96, 2.32, 11.87], [-4.64, 0.0, 11.86], [-6.96, 6.97, 11.87], [-4.64, 4.64, 11.86], [-4.64, 6.96, 13.49], [-4.64, 2.32, 13.49], [-4.64, 4.64, 15.13], [-6.96, 6.96, 15.13], [-4.64, 0.0, 15.13], [-2.32, 6.96, 15.13], [-2.32, 0.0, 16.77], [-6.96, 0.0, 16.77], [-2.32, 6.96, 18.41], [-4.64, 0.0, 18.41], [-6.96, 6.96, 18.41], [-4.64, 4.64, 18.41], [-4.64, 6.96, 20.06], [-4.64, 2.32, 20.06], [-4.64, 4.64, 21.7], [-6.96, 6.96, 21.7], [-4.64, 0.0, 21.7], [-6.96, 2.32, 21.7], [-2.32, 0.0, 23.34], [-6.96, 0.0, 23.34], [-2.33, 6.96, 24.95], [-4.64, 0.01, 24.99], [-2.32, 2.32, 24.95], [-4.66, 4.65, 24.97], [-4.66, 7.01, 26.61], [-4.66, 2.32, 26.6], [-4.77, 4.67, 28.24], [-6.96, 7.01, 28.26], [-4.42, 0.07, 28.34], [-2.33, 6.88, 28.15], [-6.97, 9.28, 29.85], [-3.25, 7.42, 42.94], [-6.04, 6.49, 42.45], [-4.18, 5.56, 40.86], [-5.11, 8.35, 40.86], [-6.04, 6.49, 39.25], [-3.25, 7.42, 39.18], [-5.11, 8.35, 37.59], [-4.18, 5.56, 37.57], [-3.26, 7.4, 35.97], [-6.03, 6.49, 35.97], [-4.16, 5.51, 34.31], [-5.11, 8.34, 34.36], [-6.07, 6.39, 32.77], [-3.23, 7.41, 32.79], [-5.05, 8.15, 31.15], [-4.19, 5.56, 31.17], [-5.1, 3.71, 42.94], [-7.9, 2.78, 42.45], [-6.04, 1.85, 40.86], [-6.97, 4.63, 40.86], [-7.9, 2.78, 39.25], [-5.11, 3.71, 39.18], [-6.97, 4.64, 37.59], [-6.04, 1.85, 37.57], [-5.11, 3.7, 36.0], [-7.91, 2.79, 35.97], [-6.03, 1.85, 34.36], [-6.97, 4.63, 34.41], [-7.86, 2.88, 32.76], [-5.13, 3.72, 32.7], [-6.96, 4.64, 30.67], [-5.84, 1.78, 31.16], [-8.82, 5.56, 42.94], [-2.33, 4.63, 42.45], [-0.47, 3.7, 40.86], [-1.4, 6.49, 40.86], [-2.32, 4.63, 39.25], [-8.82, 5.56, 39.18], [-1.4, 6.49, 37.59], [-0.47, 3.71, 37.57], [-8.83, 5.57, 36.0], [-2.32, 4.64, 35.98], [-0.49, 3.76, 34.32], [-1.38, 6.48, 34.38], [-2.32, 4.64, 32.6], [-8.8, 5.56, 32.7], [-1.45, 6.7, 30.84], [-0.46, 3.72, 31.17], [-1.39, 1.85, 42.94], [-4.18, 0.92, 42.45], [-2.32, 9.27, 40.86], [-3.25, 2.77, 40.86], [-4.18, 0.92, 39.25], [-1.4, 1.85, 39.18], [-3.25, 2.78, 37.59], [-2.32, 9.28, 37.57], [-1.39, 1.87, 35.97], [-4.19, 0.93, 35.98], [-2.32, 9.28, 34.42], [-3.26, 2.79, 34.38], [-4.07, 0.87, 32.79], [-1.41, 1.87, 32.79], [-3.19, 2.57, 30.85], [-2.32, 9.28, 31.04], [-6.96, 9.28, 42.94], [-0.47, 8.35, 42.45], [-7.9, 7.42, 40.86], [-8.82, 0.92, 40.86], [-0.47, 8.35, 39.25], [-6.97, 9.28, 39.18], [-8.83, 0.92, 37.59], [-7.9, 7.42, 37.57], [-6.97, 9.28, 35.99], [-0.46, 8.35, 35.98], [-7.91, 7.42, 34.36], [-8.83, 0.93, 34.36], [-0.57, 8.4, 32.79], [-6.97, 9.28, 32.76], [-8.88, 1.14, 31.14], [-8.09, 7.49, 31.16]], "relaxed_positions_A": [[-9.28, 2.33, 7.46], [-9.28, 9.17, 8.6], [-2.39, 2.33, 8.54], [-9.28, 4.76, 8.6], [-6.89, 2.32, 8.55], [-6.96, 4.65, 10.22], [-2.32, 4.65, 10.22], [-2.32, 6.97, 11.87], [-9.28, 4.65, 11.86], [-2.32, 2.32, 11.87], [-9.28, 0.0, 11.86], [-9.28, 2.32, 13.49], [-9.28, 6.96, 13.49], [0.0, 0.0, 15.13], [-2.32, 2.32, 15.13], [0.0, 4.64, 15.13], [-6.96, 2.32, 15.13], [-6.96, 4.64, 16.77], [-2.32, 4.64, 16.77], [-6.96, 2.32, 18.41], [0.0, 4.64, 18.41], [-2.32, 2.32, 18.41], [0.0, 0.0, 18.41], [0.0, 2.32, 20.06], [0.0, 6.96, 20.06], [0.0, 0.0, 21.7], [-2.32, 2.32, 21.7], [0.0, 4.64, 21.7], [-2.32, 6.96, 21.7], [-6.96, 4.64, 23.34], [-2.32, 4.64, 23.34], [-6.97, 2.31, 24.97], [-9.27, 4.64, 24.99], [-6.96, 6.98, 24.97], [-9.29, 9.28, 25.0], [-9.27, 2.27, 26.62], [-9.27, 6.97, 26.59], [-0.26, 9.21, 28.36], [-2.32, 2.4, 28.15], [-9.16, 4.63, 28.26], [-6.96, 2.28, 28.26], [-2.32, 4.64, 29.74], [-4.64, 6.97, 7.46], [-4.64, 4.53, 8.6], [-7.03, 6.97, 8.54], [-4.64, 0.12, 8.6], [-2.25, 6.97, 8.55], [-2.32, 0.0, 10.22], [-6.97, 0.0, 10.22], [-6.96, 2.32, 11.87], [-4.64, 0.0, 11.86], [-6.96, 6.97, 11.87], [-4.64, 4.64, 11.86], [-4.64, 6.96, 13.49], [-4.64, 2.32, 13.49], [-4.64, 4.64, 15.13], [-6.96, 6.96, 15.13], [-4.64, 0.0, 15.13], [-2.32, 6.96, 15.13], [-2.32, 0.0, 16.77], [-6.96, 0.0, 16.77], [-2.32, 6.96, 18.41], [-4.64, 0.0, 18.41], [-6.96, 6.96, 18.41], [-4.64, 4.64, 18.41], [-4.64, 6.96, 20.06], [-4.64, 2.32, 20.06], [-4.64, 4.64, 21.7], [-6.96, 6.96, 21.7], [-4.64, 0.0, 21.7], [-6.96, 2.32, 21.7], [-2.32, 0.0, 23.34], [-6.96, 0.0, 23.34], [-2.33, 6.96, 24.96], [-4.64, 0.0, 25.0], [-2.31, 2.32, 24.96], [-4.66, 4.64, 24.99], [-4.65, 7.01, 26.62], [-4.66, 2.31, 26.59], [-4.77, 4.65, 28.26], [-6.97, 7.0, 28.26], [-4.39, 0.07, 28.36], [-2.33, 6.88, 28.15], [-6.96, 9.28, 29.81], [-3.24, 7.43, 43.04], [-6.04, 6.49, 42.55], [-4.18, 5.56, 40.96], [-5.11, 8.35, 40.95], [-6.04, 6.49, 39.35], [-3.25, 7.42, 39.27], [-5.11, 8.35, 37.69], [-4.18, 5.57, 37.67], [-3.26, 7.4, 36.02], [-6.02, 6.49, 36.03], [-4.16, 5.52, 34.33], [-5.1, 8.33, 34.39], [-6.08, 6.4, 32.76], [-3.21, 7.42, 32.81], [-5.03, 8.19, 31.17], [-4.2, 5.58, 31.17], [-5.1, 3.71, 43.04], [-7.89, 2.78, 42.55], [-6.04, 1.85, 40.96], [-6.96, 4.64, 40.95], [-7.89, 2.78, 39.35], [-5.11, 3.71, 39.27], [-6.97, 4.64, 37.69], [-6.04, 1.85, 37.67], [-5.1, 3.71, 36.05], [-7.9, 2.79, 36.03], [-6.03, 1.86, 34.37], [-6.96, 4.64, 34.44], [-7.85, 2.88, 32.76], [-5.12, 3.72, 32.71], [-6.96, 4.64, 30.68], [-5.88, 1.78, 31.18], [-8.82, 5.57, 43.04], [-2.32, 4.64, 42.55], [-0.46, 3.71, 40.96], [-1.39, 6.49, 40.95], [-2.32, 4.64, 39.35], [-8.82, 5.57, 39.27], [-1.39, 6.5, 37.69], [-0.46, 3.71, 37.67], [-8.83, 5.57, 36.05], [-2.32, 4.64, 36.02], [-0.49, 3.76, 34.33], [-1.37, 6.48, 34.4], [-2.32, 4.64, 32.59], [-8.81, 5.56, 32.71], [-1.44, 6.73, 30.85], [-0.44, 3.7, 31.17], [-1.39, 1.85, 43.04], [-4.18, 0.92, 42.55], [-2.32, 9.28, 40.96], [-3.25, 2.78, 40.95], [-4.18, 0.92, 39.35], [-1.39, 1.85, 39.27], [-3.25, 2.78, 37.69], [-2.32, 9.28, 37.67], [-1.39, 1.87, 36.02], [-4.19, 0.93, 36.03], [-2.32, 9.28, 34.44], [-3.28, 2.8, 34.4], [-4.08, 0.88, 32.82], [-1.43, 1.86, 32.81], [-3.2, 2.55, 30.85], [-2.32, 9.28, 31.07], [-6.96, 9.28, 43.04], [-0.47, 8.35, 42.55], [-7.89, 7.42, 40.96], [-8.82, 0.92, 40.95], [-0.46, 8.35, 39.35], [-6.96, 9.28, 39.27], [-8.82, 0.93, 37.69], [-7.89, 7.42, 37.67], [-6.96, 9.28, 36.05], [-0.45, 8.35, 36.03], [-7.9, 7.42, 34.37], [-8.83, 0.95, 34.39], [-0.56, 8.39, 32.82], [-6.96, 9.28, 32.78], [-8.9, 1.09, 31.17], [-8.04, 7.5, 31.18]], "largest_force_eV_per_A": 0.013}, "notes_on_the_results": {"warnings": ["YPtSb's bare levels, and so the dipole, are those of its partly filled plane, and may be far from a real surface's. So may the line-up, where the crystals hardly bond.", "The Fermi level has reached r²SCAN's own valence band, whose carriers hold it back, so the barriers are less sure. The edges are read just behind the relaxed atoms.", "A negative barrier's size isn't reliable, since the edges were corrected after the charge had settled, and the k-mesh misses the band's extremum. It means that there is little or no barrier, and that the other is about the gap."]}, "run_times": ["structure search with the learned potential PET-MAD and D3 (164 atoms): 199 s on 16 vCPUs (AMD EPYC).", "r²SCAN+rVV10 potentials and edges of a bulk crystal in our DFT code (3 atoms): 6 s on 16 vCPUs (AMD EPYC).", "HSE06 band edges of a bulk crystal in our DFT code (3 atoms): 9 s on 16 vCPUs (AMD EPYC).", "r²SCAN+rVV10 relaxation of a slab in our DFT code, 3 runs (80 to 164 atoms): 87 to 910 s each on 16 vCPUs (Intel Xeon).", "r²SCAN+rVV10 single point of a slab in our DFT code (164 atoms): 375 s on 60 vCPUs (Intel Xeon).", "r²SCAN+rVV10 single point of a slab in our DFT code, 2 runs (80 to 84 atoms): 136 to 465 s each on 16 vCPUs (Intel Xeon)."]}